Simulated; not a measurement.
{"formula": "La2CoNi3Si4", "space_group": "P-4m2", "property": "orbital make-up of the electronic states", "method": {"name": "r²SCAN, with Löwdin's projections of the states", "program": "our DFT code", "known_error": "In our tests on 61 crystals, our DFT code and VASP agreed within 0.05 eV on a centre and 1 point on a share nine times in ten, but another choice of orbitals often changes a share by 10 to 60% of itself, and typically moves a centre by 0.1 eV, or by 0.3 for an early metal's d and 0.7 for a metal's p."}, "notes": ["Our DFT code projects the states on free atoms' orbitals, made orthogonal by Löwdin's method, and our own script averages over energy, so counts and shares are approximate.", "A shell's centre is the mean energy of the middle 80% of its filled states, over all its element's atoms, and its marks are the means around their 10% and 90% points. Its count includes its share of the bonds, so a formally empty shell has one too.", "Energies are from the Fermi level, and states are counted down to −12 eV, or −17 for La 5d and Si 3p. A shell may have gaps between its marks, so its centre is a mean and needn't be a level. Weight in a distant band can pull a mark far out, and the centre too.", "Densities of states are of both spins, and are converged to about 5%, except beside narrow peaks and in dips. Those at the Fermi level are averaged over about 0.1 eV, so beside a steep edge they take in its tail.", "The rest of the states lies in shells that aren't named, such as most elements' outer s, or in no orbital, as between the atoms. Most metals' empty p shells aren't projected on, so their neighbours' counts and shares take in part of that weight.", "The d shell of La is wide enough to take in part of the neighbours' states, so its weight in the filled states and at the Fermi level can be too high.", "The f shell of La is empty in the free atom, so its count is mixed in from other states, and its weight in the filled states and at the Fermi level depends much on the projection.", "The remaining notes are on the crystal's structure and ground state.", "r²SCAN can give a metal moments that are too large, or that the real one lacks, and can choose the wrong order."], "values": {"filled_shells": {"La 5d": {"electrons_per_atom": 2.4, "centre_eV": -2.81, "lower_mark_eV": -8.2, "upper_mark_eV": -0.3}, "La 4f": {"electrons_per_atom": 0.2, "centre_eV": -2.12, "lower_mark_eV": -5.5, "upper_mark_eV": -0.3}, "Co 3d": {"electrons_per_atom": 7.9, "centre_eV": -2.15, "lower_mark_eV": -3.8, "upper_mark_eV": -0.8}, "Ni 3d": {"electrons_per_atom": 8.9, "centre_eV": -2.25, "lower_mark_eV": -3.6, "upper_mark_eV": -0.9}, "Si 3p": {"electrons_per_atom": 3.0, "centre_eV": -3.23, "lower_mark_eV": -6.7, "upper_mark_eV": -0.7}}, "states_at_the_fermi_level_per_eV_per_atom": 0.56, "mean_states_per_eV_per_atom_in_ranges_from_the_fermi_level": {"−1.5 to 0 eV": 0.8, "−0.3 to 0 eV": 0.68, "0 to 0.3 eV": 0.5, "0 to 1.5 eV": 0.41}, "shares_at_the_fermi_level_percent": {"Ni 3d": 33, "Si 3p": 23, "La 5d": 23, "Co 3d": 10, "La 4f": 3, "the rest": 9}, "states_at_the_fermi_level_per_eV_per_atom_of_its_element": {"La 5d": 0.64, "La 4f": 0.07, "Co 3d": 0.53, "Ni 3d": 0.61, "Si 3p": 0.33}}, "structure": {"cell": {"a": 4.086, "c": 9.762}, "sites": [["La", "2g", 0, 0.5, 0.2491], ["Co", "1a", 0, 0, 0], ["Ni", "1b", 0.5, 0.5, 0], ["Ni", "1c", 0.5, 0.5, 0.5], ["Ni", "1d", 0, 0, 0.5], ["Si", "2g", 0, 0.5, 0.6134], ["Si", "2g", 0, 0.5, 0.8849]], "relaxed_in": "r²SCAN", "starting_structure": "a guess, made by putting other elements into another crystal's structure, and relaxing or resizing it with learned potentials"}, "ground_state": {"method": "r²SCAN", "program": "our DFT code", "energy_above_hull_meV_per_atom": 0, "magnetic_order": "ferromagnetic"}, "notes_on_the_results": {"notes": ["Within 1.5 eV of the Fermi level the density of states, per eV and atom and averaged over about 0.1 eV, is highest (0.95) at −0.40 eV. Within 1.5 eV of the Fermi level it is lowest (0.24) at the upper end of that range."]}, "run_times": {"this_property": ["Our DFT code, r²SCAN single point with density of states (10 atoms, 324 k-points, 1,792-point k-mesh for the density of states, spin-polarised): 74 s on 16 vCPUs (AMD EPYC)."]}}